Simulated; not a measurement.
{"material": "P4₂/mmc PtS(100) on I4/mcm TlInTe₂(110)", "family": "junctions of semiconductors and insulators", "design": {"substrate": "TlInTe2", "film": "PtS", "fit": 1}, "method": "One abrupt interface between two stoichiometric slabs in vacuum, at 0 K, with the film strained to the substrate. Indices are on the axes of each space group's standard setting. Each crystal was relaxed beforehand in r²SCAN+rVV10 in VASP. The learned potential PET-MAD ranked its faces and endings, and with D3 chose the arrangement, and but for magnetic metals and some other magnets set the film's thinning and inner displacements and each slab's far face, which DFT holds as they are. r²SCAN+rVV10 in our DFT code (PAW, 480 eV, dipole correction) relaxed up to 6 Å on each side of the interface, and the same atoms of each slab alone, for up to three pairs of endings. The values are those of the pair with the highest work of separation less the cost of its two cuts, which is the potential's less what the bare slabs gain in DFT. Band edges are those of the unstrained bulk crystals in HSE06, plus any spin–orbit shift from r²SCAN in VASP, lined up by the atoms' potentials in each slab's middle, and followed to the interface along any field there.", "check_against_measurements": {"summary": "The valence offsets were compared with published measurements on 103 pairs, whatever face was measured, and the conduction offsets on 40, many of them derived from measured gaps. They were 0.91 and 0.93 eV off (root mean square). Half of the valence offsets were within 0.38 eV, but 19 missed by over 1 eV, and the worst by 3.9 eV. Sorted afterwards, those with a face that is said to be made neutral by a partly filled plane, or with a warning of a field, did no better than predicting no change, and those with a gap of over 6 eV were about 1.2 eV off. The work and the dipole are unchecked. About a fifth of the library was added after this comparison: most of its magnets, ordered alloys and semimetals, every crystal of over 24 atoms, and those with Pr, Nd or a noble gas.", "properties": {"valence offset": {"bar": "missed, with a mean error in a change of 0.92 eV, against a bar of 0.35 and 1.76 for predicting no change", "least_change_taken_as_resolved": "0.95 eV"}, "conduction offset": {"bar": "missed, with a mean error in a change of 0.70 eV, against a bar of 0.35 and 1.42 for predicting no change", "least_change_taken_as_resolved": "0.95 eV"}}}, "warnings": ["Spin–orbit coupling may close or invert TlInTe₂'s gap, which these edges don't allow for, so they may be out by a few tenths of an eV.", "Nothing tests how far the two crystals would react in time, or whether this interface could be grown. Other faces, endings or oxygen contents can give very different values."], "caution": "Some of these results are doubtful; see the notes after them.", "substrate": {"formula": "TlInTe2", "space_group": "I4/mcm", "lattice_lengths_A": [8.534, 8.534, 7.23], "face": "(110)", "cells_in_the_ending": 1, "outer_planes_before_relaxing": "Tl, Te at 0.8 Å (the cut goes through a plane of Tl₂, and leaves it partly filled, with Tl)", "on_the_relaxed_bare_face": "each element's outermost atom lies at a depth of 0.0 Å for Tl, 0.4 Å for Te and 2.6 Å for In", "hse06_gap_eV": 0.91, "r2scan_rvv10_gap_without_spin_orbit_coupling_eV": 0.71, "spin_orbit_coupling_included": true, "bare_ionisation_energy_eV": 4.49, "bare_electron_affinity_eV": 3.58}, "film": {"formula": "PtS", "space_group": "P4_2/mmc", "lattice_lengths_A": [3.476, 3.476, 6.121], "face": "(100)", "cells_in_the_ending": 2, "outer_planes_before_relaxing": "Pt, Pt₂S₄ at 1.7 Å", "on_the_relaxed_bare_face": "each element's outermost atom lies at a depth of 0.0 Å for Pt and 1.4 Å for S", "note": "The lattice lengths are the unstrained crystal's, and the bare levels the strained film's.", "hse06_gap_eV": 1.57, "r2scan_rvv10_gap_without_spin_orbit_coupling_eV": 0.8, "spin_orbit_coupling_included": true, "bare_ionisation_energy_eV": 5.56, "bare_electron_affinity_eV": 3.99}, "fit": "4 cells of PtS(100) on 2 of TlInTe₂(110), with [010] along [1-1-1], in 87.3 Å² and 176 atoms; the film is strained by +2.9% and −0.4% in the plane and −1.3% along its normal", "values": {"valence_offset_eV": 0.16, "conduction_offset_eV": 0.81, "work_of_separation_J_per_m2": 0.92, "shortest_distance_across_A": 2.63, "interface_dipole_eV": 1.23, "alignment": "staggered (type II), with the lower conduction edge in TlInTe₂ and the higher valence edge in PtS"}, "standard_errors": {}, "definitions": {"valence_offset_eV": "The film's valence edge less the substrate's.", "conduction_offset_eV": "The film's conduction edge less the substrate's.", "work_of_separation_J_per_m2": "The energy to part the interface into two relaxed slabs, with the film still strained.", "shortest_distance_across_A": "The shortest distance between an atom of the substrate and one of the film.", "interface_dipole_eV": "How far joining raises the film's levels against the substrate's, from where a common vacuum level puts them."}, "search": ["the learned potential PET-MAD, with D3's dispersion, relaxed 32 placings of 2 pairs of endings, and has a work of separation of 0.87 J/m² for this one", "TlInTe₂ ends, before relaxing and in one cell of its face, in Tl, Te at 0.8 Å (the cut goes through a plane of Tl₂, and leaves it partly filled, with Tl)", "PtS(100) is made neutral by a partly filled outer plane, and ends, before relaxing and in 2 cells of its face, in Pt, Pt₂S₄ at 1.7 Å"], "other_endings": ["in the same DFT with PtS ending in PtS₂, Pt₂ at 1.7 Å, which ranks 0.69 J/m² behind: valence offset −1.04 eV, conduction offset −0.38 eV, dipole +0.69 eV and work of separation 0.23 J/m², with a bare ionisation energy of 6.22 eV for PtS and S–Tl nearest across (its joined cell's furthest atom, of Tl, moved 0.36 Å; less sure, for a field in a slab and charge in r²SCAN's own bands)"], "bonding": "shortest distance across 2.63 Å (Pt–Te, the film's atom first); contacts within 1.17 times their covalent radii and 0.7 Å of both atoms' shortest: Pt–Te 2.3 per nm² at 2.63–2.65 Å, Pt–Tl 1.1 per nm² at 2.67 Å", "structure": {"cell_A": [[7.035, 0.0, 0.0], [0.396, 12.405, 0.0], [0.0, 0.0, 61.44]], "symbols": "Tl Te In In Te Te Te Tl Tl Te In In Te Te Te Tl Tl Te In In Te Te Te Tl Tl Te In In Te Te Te Tl Tl Te In In Te Te Te Tl Tl Te In In Te Te Te Tl Tl Te In In Te Te Te Tl Tl Te In In Te Te Te Tl Pt Pt S S Pt S S Pt Pt Pt S S Pt S S Pt Pt Pt S S Pt S S Pt Pt Pt S S Pt S S Pt Pt Pt S S Pt S S Pt Pt Pt S S Pt S S Pt Pt Pt S S Pt S S Pt Pt Pt S S Pt S S Pt Pt Pt S S Pt S S Pt Pt Pt S S Pt S S Pt Pt Pt S S Pt S S Pt Pt Pt S S Pt S S Pt Pt Pt S S Pt S S Pt Pt Pt S S Pt S S Pt", "substrate_atoms": 64, "positions_from_the_learned_potential_A": [[2.79, 4.55, 6.61], [4.48, 1.54, 6.99], [3.48, 0.05, 9.16], [5.4, 3.06, 9.17], [4.44, 5.72, 9.2], [1.13, 3.58, 9.24], [4.44, 1.54, 11.35], [0.93, 1.55, 12.24], [2.79, 4.65, 12.24], [6.3, 4.65, 13.08], [5.38, 3.1, 15.26], [3.52, 0.0, 15.26], [2.58, 2.67, 15.26], [6.31, 0.43, 15.26], [6.3, 4.65, 17.43], [2.79, 4.65, 18.27], [0.93, 1.55, 18.27], [4.45, 1.55, 19.11], [3.52, -0.0, 21.29], [5.38, 3.1, 21.29], [4.44, 5.77, 21.29], [1.14, 3.53, 21.29], [4.45, 1.55, 23.47], [0.93, 1.55, 24.31], [2.79, 4.65, 24.31], [6.29, 4.65, 25.13], [5.34, 3.15, 27.33], [3.62, 0.1, 27.14], [2.55, 2.69, 27.24], [6.34, 0.52, 27.46], [6.27, 4.73, 29.51], [2.55, 3.33, 30.75], [6.5, 10.75, 6.61], [1.16, 7.74, 6.99], [7.19, 6.26, 9.16], [2.08, 9.26, 9.17], [1.12, 11.92, 9.2], [4.84, 9.79, 9.24], [1.12, 7.75, 11.35], [4.64, 7.75, 12.24], [6.5, 10.85, 12.24], [2.98, 10.85, 13.08], [2.06, 9.3, 15.26], [0.2, 6.2, 15.26], [6.29, 8.87, 15.26], [2.99, 6.63, 15.26], [2.98, 10.85, 17.43], [6.5, 10.85, 18.27], [4.64, 7.75, 18.27], [1.13, 7.75, 19.11], [0.2, 6.2, 21.29], [2.06, 9.3, 21.29], [1.12, 11.97, 21.29], [4.85, 9.74, 21.29], [1.13, 7.75, 23.47], [4.64, 7.75, 24.31], [6.5, 10.85, 24.31], [2.96, 10.81, 25.18], [2.05, 9.36, 27.45], [7.21, 6.22, 27.28], [6.3, 8.88, 27.42], [2.96, 6.67, 27.26], [2.96, 11.03, 29.55], [4.65, 7.24, 29.81], [4.32, 3.42, 54.83], [6.05, 0.33, 53.26], [4.3, 1.81, 53.29], [4.44, 5.03, 53.29], [6.2, 6.52, 53.25], [4.44, 8.04, 53.42], [4.68, 11.21, 53.42], [4.37, 3.43, 51.64], [4.57, 9.62, 51.75], [6.04, 0.31, 49.96], [4.29, 1.84, 49.94], [4.45, 5.01, 49.95], [6.22, 6.54, 49.96], [4.47, 8.08, 50.0], [4.67, 11.18, 50.0], [4.37, 3.43, 48.27], [4.57, 9.63, 48.27], [6.03, 0.33, 46.55], [4.28, 1.86, 46.56], [4.46, 4.99, 46.56], [6.22, 6.53, 46.55], [4.47, 8.06, 46.56], [4.66, 11.19, 46.56], [4.37, 3.43, 44.84], [4.57, 9.63, 44.84], [6.03, 0.33, 43.12], [4.28, 1.86, 43.13], [4.46, 4.99, 43.13], [6.22, 6.53, 43.12], [4.47, 8.06, 43.13], [4.66, 11.19, 43.13], [4.37, 3.43, 41.41], [4.57, 9.63, 41.41], [6.03, 0.33, 39.69], [4.28, 1.86, 39.7], [4.46, 4.99, 39.7], [6.22, 6.53, 39.69], [4.47, 8.06, 39.7], [4.66, 11.19, 39.7], [4.37, 3.43, 37.98], [4.57, 9.63, 37.98], [6.01, 0.34, 36.31], [4.26, 1.87, 36.27], [4.49, 4.97, 36.25], [6.26, 6.5, 36.28], [4.51, 8.04, 36.31], [4.64, 11.22, 36.3], [4.39, 3.39, 34.52], [4.61, 9.62, 34.62], [5.95, 0.25, 32.88], [4.2, 1.77, 32.87], [4.52, 4.99, 32.85], [6.29, 6.52, 32.97], [4.56, 8.02, 33.01], [4.58, 11.13, 32.86], [4.26, 9.43, 31.24], [0.8, 3.42, 54.83], [2.53, 0.33, 53.26], [0.78, 1.81, 53.29], [0.92, 5.03, 53.29], [2.68, 6.52, 53.25], [0.93, 8.04, 53.42], [1.17, 11.21, 53.42], [0.85, 3.43, 51.64], [1.05, 9.62, 51.75], [2.52, 0.31, 49.96], [0.77, 1.84, 49.94], [0.93, 5.01, 49.95], [2.7, 6.54, 49.96], [0.95, 8.08, 50.0], [1.15, 11.18, 50.0], [0.85, 3.43, 48.27], [1.05, 9.63, 48.27], [2.51, 0.33, 46.55], [0.76, 1.86, 46.56], [0.94, 4.99, 46.56], [2.71, 6.53, 46.55], [0.96, 8.06, 46.56], [1.14, 11.19, 46.56], [0.85, 3.43, 44.84], [1.05, 9.63, 44.84], [2.51, 0.33, 43.12], [0.76, 1.86, 43.13], [0.94, 4.99, 43.13], [2.71, 6.53, 43.12], [0.96, 8.06, 43.13], [1.14, 11.19, 43.13], [0.85, 3.43, 41.41], [1.05, 9.63, 41.41], [2.51, 0.33, 39.69], [0.76, 1.86, 39.7], [0.94, 4.99, 39.7], [2.71, 6.53, 39.69], [0.96, 8.06, 39.7], [1.14, 11.19, 39.7], [0.85, 3.43, 37.98], [1.05, 9.63, 37.98], [2.49, 0.33, 36.28], [0.74, 1.87, 36.27], [0.97, 4.96, 36.25], [2.74, 6.51, 36.26], [0.98, 8.04, 36.3], [1.12, 11.21, 36.29], [0.84, 3.4, 34.51], [1.02, 9.62, 34.6], [2.44, 0.25, 33.03], [0.69, 1.78, 32.85], [1.02, 5.01, 32.86], [2.78, 6.53, 33.06], [1.01, 8.04, 32.92], [1.07, 11.17, 32.89], [1.51, 9.58, 31.29]], "relaxed_positions_A": [[2.79, 4.55, 6.61], [4.48, 1.54, 6.99], [3.48, 0.05, 9.16], [5.4, 3.06, 9.17], [4.44, 5.72, 9.2], [1.13, 3.58, 9.24], [4.44, 1.54, 11.35], [0.93, 1.55, 12.24], [2.79, 4.65, 12.24], [6.3, 4.65, 13.08], [5.38, 3.1, 15.26], [3.52, 0.0, 15.26], [2.58, 2.67, 15.26], [6.31, 0.43, 15.26], [6.3, 4.65, 17.43], [2.79, 4.65, 18.27], [0.93, 1.55, 18.27], [4.45, 1.55, 19.11], [3.52, 0.0, 21.29], [5.38, 3.1, 21.29], [4.44, 5.77, 21.29], [1.14, 3.53, 21.29], [4.45, 1.55, 23.47], [0.93, 1.55, 24.31], [2.79, 4.65, 24.31], [6.29, 4.63, 25.09], [5.34, 3.12, 27.31], [3.55, 0.11, 27.19], [2.54, 2.72, 27.28], [6.28, 0.47, 27.47], [6.31, 4.69, 29.48], [2.56, 3.41, 30.8], [6.5, 10.75, 6.61], [1.16, 7.74, 6.99], [7.19, 6.26, 9.16], [2.08, 9.26, 9.17], [1.12, 11.92, 9.2], [4.84, 9.79, 9.24], [1.12, 7.75, 11.35], [4.64, 7.75, 12.24], [6.5, 10.85, 12.24], [2.98, 10.85, 13.08], [2.06, 9.3, 15.26], [0.2, 6.2, 15.26], [6.29, 8.87, 15.26], [2.99, 6.63, 15.26], [2.98, 10.85, 17.43], [6.5, 10.85, 18.27], [4.64, 7.75, 18.27], [1.13, 7.75, 19.11], [0.2, 6.2, 21.29], [2.06, 9.3, 21.29], [1.12, 11.97, 21.29], [4.85, 9.74, 21.29], [1.13, 7.75, 23.47], [4.64, 7.75, 24.31], [6.5, 10.85, 24.31], [2.97, 10.84, 25.15], [2.07, 9.29, 27.34], [7.22, 6.19, 27.25], [6.32, 8.86, 27.36], [2.97, 6.61, 27.26], [2.91, 10.92, 29.51], [4.67, 7.17, 29.89], [4.32, 3.43, 54.81], [6.06, 0.33, 53.24], [4.3, 1.82, 53.27], [4.44, 5.04, 53.27], [6.21, 6.52, 53.24], [4.45, 8.04, 53.4], [4.69, 11.22, 53.41], [4.38, 3.43, 51.62], [4.57, 9.63, 51.73], [6.05, 0.31, 49.95], [4.3, 1.85, 49.93], [4.46, 5.01, 49.93], [6.22, 6.55, 49.95], [4.47, 8.08, 49.98], [4.68, 11.18, 49.98], [4.37, 3.43, 48.25], [4.57, 9.63, 48.25], [6.03, 0.33, 46.54], [4.28, 1.87, 46.54], [4.46, 5.0, 46.54], [6.23, 6.53, 46.54], [4.48, 8.07, 46.54], [4.66, 11.2, 46.54], [4.37, 3.43, 44.82], [4.57, 9.63, 44.82], [6.03, 0.33, 43.11], [4.28, 1.87, 43.11], [4.46, 5.0, 43.11], [6.23, 6.53, 43.11], [4.48, 8.07, 43.11], [4.66, 11.2, 43.11], [4.37, 3.43, 41.39], [4.57, 9.63, 41.39], [6.03, 0.33, 39.68], [4.28, 1.87, 39.68], [4.46, 5.0, 39.68], [6.23, 6.53, 39.68], [4.48, 8.07, 39.68], [4.66, 11.2, 39.68], [4.37, 3.43, 37.96], [4.57, 9.63, 37.96], [6.02, 0.34, 36.28], [4.27, 1.88, 36.24], [4.48, 4.97, 36.22], [6.25, 6.51, 36.25], [4.5, 8.06, 36.28], [4.65, 11.22, 36.28], [4.39, 3.41, 34.48], [4.61, 9.64, 34.58], [6.0, 0.25, 32.81], [4.25, 1.78, 32.82], [4.51, 5.02, 32.83], [6.28, 6.55, 32.94], [4.55, 8.05, 32.97], [4.62, 11.14, 32.82], [4.3, 9.46, 31.2], [0.81, 3.43, 54.81], [2.54, 0.33, 53.24], [0.78, 1.82, 53.27], [0.92, 5.04, 53.27], [2.69, 6.52, 53.24], [0.93, 8.04, 53.4], [1.17, 11.22, 53.41], [0.86, 3.43, 51.62], [1.05, 9.63, 51.73], [2.53, 0.31, 49.95], [0.78, 1.85, 49.93], [0.94, 5.01, 49.93], [2.71, 6.55, 49.95], [0.95, 8.08, 49.98], [1.16, 11.18, 49.98], [0.86, 3.43, 48.25], [1.06, 9.63, 48.25], [2.51, 0.33, 46.54], [0.76, 1.87, 46.54], [0.95, 5.0, 46.54], [2.71, 6.53, 46.54], [0.96, 8.07, 46.54], [1.14, 11.2, 46.54], [0.86, 3.43, 44.82], [1.06, 9.63, 44.82], [2.51, 0.33, 43.11], [0.76, 1.87, 43.11], [0.95, 5.0, 43.11], [2.71, 6.53, 43.11], [0.96, 8.07, 43.11], [1.14, 11.2, 43.11], [0.86, 3.43, 41.39], [1.06, 9.63, 41.39], [2.51, 0.33, 39.68], [0.76, 1.87, 39.68], [0.95, 5.0, 39.68], [2.71, 6.53, 39.68], [0.96, 8.07, 39.68], [1.14, 11.2, 39.68], [0.86, 3.43, 37.96], [1.06, 9.63, 37.96], [2.5, 0.34, 36.26], [0.75, 1.88, 36.23], [0.97, 4.97, 36.21], [2.73, 6.52, 36.23], [0.98, 8.06, 36.26], [1.13, 11.21, 36.27], [0.85, 3.41, 34.47], [1.03, 9.64, 34.55], [2.48, 0.26, 32.94], [0.73, 1.81, 32.78], [1.01, 5.03, 32.82], [2.76, 6.57, 33.0], [0.99, 8.06, 32.88], [1.11, 11.19, 32.87], [1.38, 9.64, 31.25]], "largest_force_eV_per_A": 0.038}, "notes_on_the_results": {"warnings": ["TlInTe₂'s bare levels, and so the dipole, are those of its partly filled plane, and may be far from a real surface's. So may the line-up, where the crystals hardly bond.", "Alone, the slab of PtS has states deep in its gap, as a face that isn't fully reconstructed does. Its bare levels, the dipole and the work may therefore be far from a real surface's, and so may the line-up where the crystals hardly bond.", "The joined cell has rearranged, moving an atom of Tl in TlInTe₂ by 2.5 Å, and another search could end elsewhere."]}, "run_times": ["structure search with the learned potential PET-MAD and D3 (176 atoms): 343 s on 16 vCPUs (Intel Xeon).", "r²SCAN+rVV10 potentials and edges of a bulk crystal in our DFT code, 2 runs (4 to 8 atoms): 8 s each on 16 vCPUs (Intel Xeon).", "HSE06 band edges of a bulk crystal in our DFT code, 2 runs (4 to 8 atoms): 8 to 12 s each on 16 vCPUs (AMD EPYC, Intel Xeon).", "r²SCAN+rVV10 relaxation of a slab in our DFT code, 5 runs (64 to 176 atoms): 53 to 2,506 s each on 16 vCPUs (AMD EPYC, Intel Xeon).", "r²SCAN+rVV10 single point of a slab in our DFT code, 5 runs (64 to 176 atoms): 59 to 460 s each on 16 vCPUs (AMD EPYC)."]}